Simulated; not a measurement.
{"series": "Reactions of Ru(Me-amd)2(CO)2 in the gas: exchange at Ru–Me-amd", "what_changes": "the other molecule", "about": "These values are gathered from the members' own records, and the series may have further members that aren't given here. A pair of members is compared in the methods that have both. The methods disagree on it if two put it in opposite orders, each by more than any stated margin, and it's otherwise too close to tell if one is within that margin. Signs are counted likewise. A percentage is null where the mean size is within the margin. Agreement between methods doesn't show that they're right.", "quantities": [{"quantity": "the reaction's enthalpy at 298 K, in kJ/mol", "methods_and_checks": ["Single points in def2-TZVPD in PySCF, on ωB97X-D3(BJ) structures (or in a few cases ωB97X-V's) that the learned potential OrbMol-v2 proposed, with harmonic thermal terms. Each is one reaction of free molecules in the gas, which was listed by rule, and the pair may react faster in another way. Against measurements on small molecules, ωB97M-V missed three of our five marks. Its reaction enthalpies are off by 7 kJ/mol on average (8%) in 27 cases with no transition metal, which passed, and by 20 (24%) in 14 with one, which missed. Its 16 rates of abstraction are off threefold on average, which passed. Its 12 other rates are off twentyfold, and their changes between like cases by 106%, which missed. The worst are its only two of transition metals: Ti(NMe2)4 with NH3 is ten million times too slow, for no known reason, and Fe(CO)4 with H2, which changes spin, 20,000 times too fast. Its 20 activation energies are off by 7 kJ/mol (42%), which missed. In that order CCSD(T), which lacks that Ti case, is off by 6%, 16%, elevenfold, eightfold and 21%. Four more cases have no calculated rate. Nearly all the rates are of silanes and germanes, and none is of Mo, W, Ru, Rh or Ir, nor of an exchange between centres, a silylation, an addition to an oxo or a transfer of O."], "members": [{"member": "Ru(Me-amd)2(CO)2 + (CH3)2NNH2 → Ru(CH3N(CH3)NH)(Me-amd)(CO)2 + HMe-amd (Me-amd is N,N'-dimethylacetamidinate, C4H9N2)", "note": "Its own record has doubts.", "ωB97M-V": 53.0, "PW6B95-D3(BJ)": 50.0, "PBE0-D3(BJ)": 50.4, "r²SCAN-D4": 41.1}, {"member": "Ru(Me-amd)2(CO)2 + (CH3)3CNH2 → Ru((CH3)3CNH)(Me-amd)(CO)2 + HMe-amd (Me-amd is N,N'-dimethylacetamidinate, C4H9N2)", "note": "Its own record has doubts.", "ωB97M-V": 112.8, "PW6B95-D3(BJ)": 106.9, "PBE0-D3(BJ)": 104.5, "r²SCAN-D4": 93.9}, {"member": "Ru(Me-amd)2(CO)2 + Al(CH3)2Cl → Ru(Me-amd)Cl(CO)2 + Al(Me-amd)(CH3)2 (Me-amd is N,N'-dimethylacetamidinate, C4H9N2)", "ωB97M-V": 10.4, "PW6B95-D3(BJ)": 4.2, "PBE0-D3(BJ)": 6.0, "r²SCAN-D4": 4.7}, {"member": "Ru(Me-amd)2(CO)2 + Al(CH3)3 → Ru(Me-amd)(CH3)(CO)2 + Al(Me-amd)(CH3)2 (Me-amd is N,N'-dimethylacetamidinate, C4H9N2)", "note": "Its own record has doubts.", "ωB97M-V": -62.1, "PW6B95-D3(BJ)": -68.3, "PBE0-D3(BJ)": -65.9, "r²SCAN-D4": -69.4}, {"member": "Ru(Me-amd)2(CO)2 + AlCl3 → Ru(Me-amd)Cl(CO)2 + Al(Me-amd)Cl2 (Me-amd is N,N'-dimethylacetamidinate, C4H9N2)", "note": "Its own record has doubts.", "ωB97M-V": -39.6, "PW6B95-D3(BJ)": -45.8, "PBE0-D3(BJ)": -45.2, "r²SCAN-D4": -43.7}, {"member": "Ru(Me-amd)2(CO)2 + AlH(CH3)2 → RuH(Me-amd)(CO)2 + Al(Me-amd)(CH3)2 (Me-amd is N,N'-dimethylacetamidinate, C4H9N2)", "note": "Its own record has doubts.", "ωB97M-V": -128.0, "PW6B95-D3(BJ)": -130.4, "PBE0-D3(BJ)": -130.5, "r²SCAN-D4": -131.4}, {"member": "Ru(Me-amd)2(CO)2 + AlH3 → RuH(Me-amd)(CO)2 + AlH2(Me-amd) (Me-amd is N,N'-dimethylacetamidinate, C4H9N2)", "note": "Its own record has doubts.", "ωB97M-V": -131.7, "PW6B95-D3(BJ)": -135.8, "PBE0-D3(BJ)": -135.9, "r²SCAN-D4": -137.4}, {"member": "Ru(Me-amd)2(CO)2 + BCl3 → Ru(Me-amd)Cl(CO)2 + BCl2N(C(CH3)(NCH3))(CH3) (Me-amd is N,N'-dimethylacetamidinate, C4H9N2)", "note": "Its own record has doubts.", "ωB97M-V": -27.1, "PW6B95-D3(BJ)": -31.9, "PBE0-D3(BJ)": -34.8, "r²SCAN-D4": -24.4}, {"member": "Ru(Me-amd)2(CO)2 + BH3 → RuH(Me-amd)(CO)2 + BH2N(C(CH3)(NCH3))(CH3) (Me-amd is N,N'-dimethylacetamidinate, C4H9N2)", "note": "Its own record has doubts.", "ωB97M-V": -77.9, "PW6B95-D3(BJ)": -90.2, "PBE0-D3(BJ)": -94.1, "r²SCAN-D4": -83.9}, {"member": "Ru(Me-amd)2(CO)2 + CH3CH(CH3)OH → Ru(CH3CH(CH3)O)(Me-amd)(CO)2 + HMe-amd (Me-amd is N,N'-dimethylacetamidinate, C4H9N2)", "ωB97M-V": 113.0, "PW6B95-D3(BJ)": 107.9, "PBE0-D3(BJ)": 108.3, "r²SCAN-D4": 91.8}, {"member": "Ru(Me-amd)2(CO)2 + CH3OH → Ru(Me-amd)(CH3O)(CO)2 + HMe-amd (Me-amd is N,N'-dimethylacetamidinate, C4H9N2)", "ωB97M-V": 115.3, "PW6B95-D3(BJ)": 109.3, "PBE0-D3(BJ)": 109.6, "r²SCAN-D4": 93.1}, {"member": "Ru(Me-amd)2(CO)2 + H2O2 → Ru(Me-amd)(OOH)(CO)2 + HMe-amd (Me-amd is N,N'-dimethylacetamidinate, C4H9N2)", "ωB97M-V": 64.9, "PW6B95-D3(BJ)": 61.8, "PBE0-D3(BJ)": 67.8, "r²SCAN-D4": 50.5}, {"member": "Ru(Me-amd)2(CO)2 + HCOOH → Ru(Me-amd)(HCOO)(CO)2 + HMe-amd (Me-amd is N,N'-dimethylacetamidinate, C4H9N2)", "ωB97M-V": 1.0, "PW6B95-D3(BJ)": 3.7, "PBE0-D3(BJ)": 11.4, "r²SCAN-D4": 0.7}, {"member": "Ru(Me-amd)2(CO)2 + HCl → Ru(Me-amd)Cl(CO)2 + HMe-amd (Me-amd is N,N'-dimethylacetamidinate, C4H9N2)", "note": "Its own record has doubts.", "ωB97M-V": 28.3, "PW6B95-D3(BJ)": 24.6, "PBE0-D3(BJ)": 25.3, "r²SCAN-D4": 24.9}, {"member": "Ru(Me-amd)2(CO)2 + HI → Ru(Me-amd)I(CO)2 + HMe-amd (Me-amd is N,N'-dimethylacetamidinate, C4H9N2)", "note": "Its own record has doubts.", "ωB97M-V": -6.5, "PW6B95-D3(BJ)": -12.5, "PBE0-D3(BJ)": -13.8, "r²SCAN-D4": -8.1}, {"member": "Ru(Me-amd)2(CO)2 + HN(CH3)2 → Ru(N(CH3)2)(Me-amd)(CO)2 + HMe-amd (Me-amd is N,N'-dimethylacetamidinate, C4H9N2)", "note": "Its own record has doubts.", "ωB97M-V": 116.3, "PW6B95-D3(BJ)": 109.2, "PBE0-D3(BJ)": 107.7, "r²SCAN-D4": 95.4}, {"member": "Ru(Me-amd)2(CO)2 + N2H4 → Ru(Me-amd)(NH2NH)(CO)2 + HMe-amd (Me-amd is N,N'-dimethylacetamidinate, C4H9N2)", "note": "Its own record has doubts.", "ωB97M-V": 57.3, "PW6B95-D3(BJ)": 53.0, "PBE0-D3(BJ)": 52.6, "r²SCAN-D4": 42.9}, {"member": "Ru(Me-amd)2(CO)2 + Si2H6 → Ru(Me-amd)(SiH3)(CO)2 + SiH3N(C(CH3)(NCH3))(CH3) (Me-amd is N,N'-dimethylacetamidinate, C4H9N2)", "ωB97M-V": -47.9, "PW6B95-D3(BJ)": -45.4, "PBE0-D3(BJ)": -40.8, "r²SCAN-D4": -38.6}, {"member": "Ru(Me-amd)2(CO)2 + Si2H6 → RuH(Me-amd)(CO)2 + CH3NC(CH3)N(CH3)SiH2SiH3 (Me-amd is N,N'-dimethylacetamidinate, C4H9N2)", "ωB97M-V": 6.2, "PW6B95-D3(BJ)": 7.5, "PBE0-D3(BJ)": 7.5, "r²SCAN-D4": 13.1}, {"member": "Ru(Me-amd)2(CO)2 + SiH(CH3)3 → RuH(Me-amd)(CO)2 + Si(CH3)3(N(C(CH3)(NCH3))(CH3)) (Me-amd is N,N'-dimethylacetamidinate, C4H9N2)", "note": "Its own record has doubts.", "ωB97M-V": 7.4, "PW6B95-D3(BJ)": 12.3, "PBE0-D3(BJ)": 11.7, "r²SCAN-D4": 15.5}, {"member": "Ru(Me-amd)2(CO)2 + SiH2Cl2 → Ru(Me-amd)(SiHCl2)(CO)2 + HMe-amd (Me-amd is N,N'-dimethylacetamidinate, C4H9N2)", "note": "Its own record has doubts.", "ωB97M-V": -27.1, "PW6B95-D3(BJ)": -29.7, "PBE0-D3(BJ)": -34.1, "r²SCAN-D4": -26.5}, {"member": "Ru(Me-amd)2(CO)2 + SiH2Cl2 → Ru(Me-amd)Cl(CO)2 + SiH2ClN(C(CH3)(NCH3))(CH3) (Me-amd is N,N'-dimethylacetamidinate, C4H9N2)", "note": "Its own record has doubts.", "ωB97M-V": 42.9, "PW6B95-D3(BJ)": 35.2, "PBE0-D3(BJ)": 36.7, "r²SCAN-D4": 41.3}, {"member": "Ru(Me-amd)2(CO)2 + SiH2Cl2 → RuH(Me-amd)(CO)2 + SiHCl2N(C(CH3)(NCH3))(CH3) (Me-amd is N,N'-dimethylacetamidinate, C4H9N2)", "note": "Its own record has doubts.", "ωB97M-V": -23.6, "PW6B95-D3(BJ)": -25.7, "PBE0-D3(BJ)": -27.0, "r²SCAN-D4": -19.4}, {"member": "Ru(Me-amd)2(CO)2 + SiH2I2 → Ru(Me-amd)I(CO)2 + SiH2IN(C(CH3)(NCH3))(CH3) (Me-amd is N,N'-dimethylacetamidinate, C4H9N2)", "note": "Its own record has doubts.", "ωB97M-V": -9.8, "PW6B95-D3(BJ)": -15.5, "PBE0-D3(BJ)": -14.4, "r²SCAN-D4": -8.1}, {"member": "Ru(Me-amd)2(CO)2 + SiH3N(CH3)2 → Ru(N(CH3)2)(Me-amd)(CO)2 + SiH3N(C(CH3)(NCH3))(CH3) (Me-amd is N,N'-dimethylacetamidinate, C4H9N2)", "ωB97M-V": 115.6, "PW6B95-D3(BJ)": 106.3, "PBE0-D3(BJ)": 106.1, "r²SCAN-D4": 95.3}, {"member": "Ru(Me-amd)2(CO)2 + SiH4 → Ru(Me-amd)(SiH3)(CO)2 + HMe-amd (Me-amd is N,N'-dimethylacetamidinate, C4H9N2)", "ωB97M-V": 6.2, "PW6B95-D3(BJ)": 2.2, "PBE0-D3(BJ)": -3.4, "r²SCAN-D4": 4.7}, {"member": "Ru(Me-amd)2(CO)2 + SiHCl3 → Ru(Me-amd)(SiCl3)(CO)2 + HMe-amd (Me-amd is N,N'-dimethylacetamidinate, C4H9N2)", "note": "Its own record has doubts.", "ωB97M-V": -34.7, "PW6B95-D3(BJ)": -36.3, "PBE0-D3(BJ)": -39.5, "r²SCAN-D4": -29.5}, {"member": "Ru(Me-amd)2(CO)2 + Zn(C2H5)2 → Ru(Me-amd)(C2H5)(CO)2 + Zn(Me-amd)(C2H5) (Me-amd is N,N'-dimethylacetamidinate, C4H9N2)", "note": "Its own record has doubts.", "ωB97M-V": 13.7, "PW6B95-D3(BJ)": 8.5, "PBE0-D3(BJ)": 10.6, "r²SCAN-D4": 4.6}], "agreement": {"margin": 4.0, "all methods": {"on_each_member's_sign": {"agree": 26, "disagree": 0, "too_close_to_tell": 2}, "on_each_pair's_order": {"agree": 342, "disagree": 6, "too_close_to_tell": 30}}, "PW6B95-D3(BJ) against ωB97M-V": {"on_each_member's_sign": {"agree": 26, "disagree": 0, "too_close_to_tell": 2}, "on_each_pair's_order": {"agree": 349, "disagree": 0, "too_close_to_tell": 29}, "mean_difference": -4.04, "mean_absolute_difference_as_percent_of_the_mean_size": 9.2, "mean_absolute_difference_in_changes_between_members_as_percent_of_their_mean_size": 5.1}, "PBE0-D3(BJ) against ωB97M-V": {"on_each_member's_sign": {"agree": 26, "disagree": 0, "too_close_to_tell": 2}, "on_each_pair's_order": {"agree": 347, "disagree": 3, "too_close_to_tell": 28}, "mean_difference": -3.98, "mean_absolute_difference_as_percent_of_the_mean_size": 11.0, "mean_absolute_difference_in_changes_between_members_as_percent_of_their_mean_size": 7.3}, "r²SCAN-D4 against ωB97M-V": {"on_each_member's_sign": {"agree": 27, "disagree": 0, "too_close_to_tell": 1}, "on_each_pair's_order": {"agree": 345, "disagree": 4, "too_close_to_tell": 29}, "mean_difference": -5.54, "mean_absolute_difference_as_percent_of_the_mean_size": 15.7, "mean_absolute_difference_in_changes_between_members_as_percent_of_their_mean_size": 13.8}}}, {"quantity": "the enthalpy of the fastest path's highest saddle over the free reactants at 298 K, in kJ/mol", "methods_and_checks": ["Single points in def2-TZVPD in PySCF, on ωB97X-D3(BJ) structures (or in a few cases ωB97X-V's) that the learned potential OrbMol-v2 proposed, with harmonic thermal terms. Each is one reaction of free molecules in the gas, which was listed by rule, and the pair may react faster in another way. Against measurements on small molecules, ωB97M-V missed three of our five marks. Its reaction enthalpies are off by 7 kJ/mol on average (8%) in 27 cases with no transition metal, which passed, and by 20 (24%) in 14 with one, which missed. Its 16 rates of abstraction are off threefold on average, which passed. Its 12 other rates are off twentyfold, and their changes between like cases by 106%, which missed. The worst are its only two of transition metals: Ti(NMe2)4 with NH3 is ten million times too slow, for no known reason, and Fe(CO)4 with H2, which changes spin, 20,000 times too fast. Its 20 activation energies are off by 7 kJ/mol (42%), which missed. In that order CCSD(T), which lacks that Ti case, is off by 6%, 16%, elevenfold, eightfold and 21%. Four more cases have no calculated rate. Nearly all the rates are of silanes and germanes, and none is of Mo, W, Ru, Rh or Ir, nor of an exchange between centres, a silylation, an addition to an oxo or a transfer of O."], "members": [{"member": "Ru(Me-amd)2(CO)2 + (CH3)2NNH2 → Ru(CH3N(CH3)NH)(Me-amd)(CO)2 + HMe-amd (Me-amd is N,N'-dimethylacetamidinate, C4H9N2)", "note": "Its own record has doubts.", "ωB97M-V": -33.1, "PW6B95-D3(BJ)": -21.5, "PBE0-D3(BJ)": -34.7, "r²SCAN-D4": -41.4}, {"member": "Ru(Me-amd)2(CO)2 + Al(CH3)3 → Ru(Me-amd)(CH3)(CO)2 + Al(Me-amd)(CH3)2 (Me-amd is N,N'-dimethylacetamidinate, C4H9N2)", "note": "Its own record has doubts.", "ωB97M-V": -35.6, "PW6B95-D3(BJ)": -32.8, "PBE0-D3(BJ)": -23.0, "r²SCAN-D4": -28.5}, {"member": "Ru(Me-amd)2(CO)2 + AlCl3 → Ru(Me-amd)Cl(CO)2 + Al(Me-amd)Cl2 (Me-amd is N,N'-dimethylacetamidinate, C4H9N2)", "note": "Its own record has doubts.", "ωB97M-V": -149.0, "PW6B95-D3(BJ)": -144.3, "PBE0-D3(BJ)": -140.8, "r²SCAN-D4": -139.9}, {"member": "Ru(Me-amd)2(CO)2 + AlH(CH3)2 → RuH(Me-amd)(CO)2 + Al(Me-amd)(CH3)2 (Me-amd is N,N'-dimethylacetamidinate, C4H9N2)", "note": "Its own record has doubts.", "ωB97M-V": -170.4, "PW6B95-D3(BJ)": -165.3, "PBE0-D3(BJ)": -166.2, "r²SCAN-D4": -161.2}, {"member": "Ru(Me-amd)2(CO)2 + AlH3 → RuH(Me-amd)(CO)2 + AlH2(Me-amd) (Me-amd is N,N'-dimethylacetamidinate, C4H9N2)", "note": "Its own record has doubts.", "ωB97M-V": -89.8, "PW6B95-D3(BJ)": -92.2, "PBE0-D3(BJ)": -91.1, "r²SCAN-D4": -93.2}, {"member": "Ru(Me-amd)2(CO)2 + BCl3 → Ru(Me-amd)Cl(CO)2 + BCl2N(C(CH3)(NCH3))(CH3) (Me-amd is N,N'-dimethylacetamidinate, C4H9N2)", "note": "Its own record has doubts.", "ωB97M-V": -40.7, "PW6B95-D3(BJ)": -28.6, "PBE0-D3(BJ)": -25.3, "r²SCAN-D4": -25.2}, {"member": "Ru(Me-amd)2(CO)2 + BH3 → RuH(Me-amd)(CO)2 + BH2N(C(CH3)(NCH3))(CH3) (Me-amd is N,N'-dimethylacetamidinate, C4H9N2)", "note": "Its own record has doubts.", "ωB97M-V": -82.1, "PW6B95-D3(BJ)": -71.2, "PBE0-D3(BJ)": -75.0, "r²SCAN-D4": -72.2}, {"member": "Ru(Me-amd)2(CO)2 + CH3CH(CH3)OH → Ru(CH3CH(CH3)O)(Me-amd)(CO)2 + HMe-amd (Me-amd is N,N'-dimethylacetamidinate, C4H9N2)", "ωB97M-V": 25.4, "PW6B95-D3(BJ)": 30.5, "PBE0-D3(BJ)": 26.0, "r²SCAN-D4": 14.9}, {"member": "Ru(Me-amd)2(CO)2 + CH3OH → Ru(Me-amd)(CH3O)(CO)2 + HMe-amd (Me-amd is N,N'-dimethylacetamidinate, C4H9N2)", "ωB97M-V": 29.5, "PW6B95-D3(BJ)": 34.3, "PBE0-D3(BJ)": 28.7, "r²SCAN-D4": 17.4}, {"member": "Ru(Me-amd)2(CO)2 + H2O2 → Ru(Me-amd)(OOH)(CO)2 + HMe-amd (Me-amd is N,N'-dimethylacetamidinate, C4H9N2)", "ωB97M-V": 21.2, "PW6B95-D3(BJ)": 26.0, "PBE0-D3(BJ)": 22.5, "r²SCAN-D4": 9.6}, {"member": "Ru(Me-amd)2(CO)2 + HCOOH → Ru(Me-amd)(HCOO)(CO)2 + HMe-amd (Me-amd is N,N'-dimethylacetamidinate, C4H9N2)", "ωB97M-V": 7.6, "PW6B95-D3(BJ)": 12.5, "PBE0-D3(BJ)": 8.7, "r²SCAN-D4": -1.5}, {"member": "Ru(Me-amd)2(CO)2 + HI → Ru(Me-amd)I(CO)2 + HMe-amd (Me-amd is N,N'-dimethylacetamidinate, C4H9N2)", "note": "Its own record has doubts.", "ωB97M-V": -44.9, "PW6B95-D3(BJ)": -43.5, "PBE0-D3(BJ)": -52.6, "r²SCAN-D4": -47.0}, {"member": "Ru(Me-amd)2(CO)2 + HN(CH3)2 → Ru(N(CH3)2)(Me-amd)(CO)2 + HMe-amd (Me-amd is N,N'-dimethylacetamidinate, C4H9N2)", "note": "Its own record has doubts.", "ωB97M-V": -35.3, "PW6B95-D3(BJ)": -24.1, "PBE0-D3(BJ)": -37.5, "r²SCAN-D4": -45.2}, {"member": "Ru(Me-amd)2(CO)2 + N2H4 → Ru(Me-amd)(NH2NH)(CO)2 + HMe-amd (Me-amd is N,N'-dimethylacetamidinate, C4H9N2)", "note": "Its own record has doubts.", "ωB97M-V": -21.3, "PW6B95-D3(BJ)": -14.7, "PBE0-D3(BJ)": -29.6, "r²SCAN-D4": -37.6}, {"member": "Ru(Me-amd)2(CO)2 + Si2H6 → Ru(Me-amd)(SiH3)(CO)2 + SiH3N(C(CH3)(NCH3))(CH3) (Me-amd is N,N'-dimethylacetamidinate, C4H9N2)", "ωB97M-V": 97.9, "PW6B95-D3(BJ)": 90.5, "PBE0-D3(BJ)": 96.8, "r²SCAN-D4": 98.0}, {"member": "Ru(Me-amd)2(CO)2 + Si2H6 → RuH(Me-amd)(CO)2 + CH3NC(CH3)N(CH3)SiH2SiH3 (Me-amd is N,N'-dimethylacetamidinate, C4H9N2)", "ωB97M-V": 62.7, "PW6B95-D3(BJ)": 68.9, "PBE0-D3(BJ)": 63.7, "r²SCAN-D4": 69.1}, {"member": "Ru(Me-amd)2(CO)2 + SiH(CH3)3 → RuH(Me-amd)(CO)2 + Si(CH3)3(N(C(CH3)(NCH3))(CH3)) (Me-amd is N,N'-dimethylacetamidinate, C4H9N2)", "note": "Its own record has doubts.", "ωB97M-V": 73.8, "PW6B95-D3(BJ)": 83.2, "PBE0-D3(BJ)": 80.4, "r²SCAN-D4": 83.6}, {"member": "Ru(Me-amd)2(CO)2 + SiH2Cl2 → Ru(Me-amd)(SiHCl2)(CO)2 + HMe-amd (Me-amd is N,N'-dimethylacetamidinate, C4H9N2)", "note": "Its own record has doubts.", "ωB97M-V": 40.2, "PW6B95-D3(BJ)": 41.2, "PBE0-D3(BJ)": 31.6, "r²SCAN-D4": 41.0}, {"member": "Ru(Me-amd)2(CO)2 + SiH2Cl2 → Ru(Me-amd)Cl(CO)2 + SiH2ClN(C(CH3)(NCH3))(CH3) (Me-amd is N,N'-dimethylacetamidinate, C4H9N2)", "note": "Its own record has doubts.", "ωB97M-V": 0.0, "PW6B95-D3(BJ)": 5.7, "PBE0-D3(BJ)": 9.1, "r²SCAN-D4": 12.6}, {"member": "Ru(Me-amd)2(CO)2 + SiH2I2 → Ru(Me-amd)I(CO)2 + SiH2IN(C(CH3)(NCH3))(CH3) (Me-amd is N,N'-dimethylacetamidinate, C4H9N2)", "note": "Its own record has doubts.", "ωB97M-V": -19.4, "PW6B95-D3(BJ)": -18.8, "PBE0-D3(BJ)": -13.0, "r²SCAN-D4": 0.6}, {"member": "Ru(Me-amd)2(CO)2 + SiH4 → Ru(Me-amd)(SiH3)(CO)2 + HMe-amd (Me-amd is N,N'-dimethylacetamidinate, C4H9N2)", "ωB97M-V": 53.8, "PW6B95-D3(BJ)": 55.2, "PBE0-D3(BJ)": 44.2, "r²SCAN-D4": 49.2}], "agreement": {"margin": 4.0, "all methods": {"on_each_member's_sign": {"agree": 18, "disagree": 0, "too_close_to_tell": 3}, "on_each_pair's_order": {"agree": 191, "disagree": 9, "too_close_to_tell": 10}}, "PW6B95-D3(BJ) against ωB97M-V": {"on_each_member's_sign": {"agree": 20, "disagree": 0, "too_close_to_tell": 1}, "on_each_pair's_order": {"agree": 203, "disagree": 1, "too_close_to_tell": 6}, "mean_difference": 4.79, "mean_absolute_difference_as_percent_of_the_mean_size": 10.6, "mean_absolute_difference_in_changes_between_members_as_percent_of_their_mean_size": 6.9}, "PBE0-D3(BJ) against ωB97M-V": {"on_each_member's_sign": {"agree": 20, "disagree": 0, "too_close_to_tell": 1}, "on_each_pair's_order": {"agree": 197, "disagree": 4, "too_close_to_tell": 9}, "mean_difference": 1.54, "mean_absolute_difference_as_percent_of_the_mean_size": 10.1, "mean_absolute_difference_in_changes_between_members_as_percent_of_their_mean_size": 10.2}, "r²SCAN-D4 against ωB97M-V": {"on_each_member's_sign": {"agree": 18, "disagree": 0, "too_close_to_tell": 3}, "on_each_pair's_order": {"agree": 194, "disagree": 5, "too_close_to_tell": 11}, "mean_difference": 0.6, "mean_absolute_difference_as_percent_of_the_mean_size": 16.6, "mean_absolute_difference_in_changes_between_members_as_percent_of_their_mean_size": 15.6}}}]}